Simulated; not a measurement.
{"formula": "Sr3Sn2", "space_group": "P4_32_12", "property": "band gap", "method": {"name": "HSE06, without phonons or spin–orbit coupling, but for the values that name the coupling", "program": "dft", "known_error": "In our tests on 27 semiconductors to which it gave under 1 eV, HSE06 missed the measured gap by 0.2 eV on average."}, "notes": ["HSE06's band edges were sought on its k-mesh, at points where the ground state's bands lie at or near their edges, and where its own levels pointed to a narrower gap. So a place that symmetry doesn't fix is usually taken from those bands, and is only rough.", "The change that spin–orbit coupling makes to the gap is from HSE06 made self-consistent with it.", "In our tests on 16 gaps under 4 eV, HSE06 with the coupling was 0.2 eV narrower than measured on average, and it can be 1 eV narrower in an ionic crystal.", "Coordinates of k are in the reciprocal axes of the conventional cell."], "values": {"band_gap_eV": 0.58, "gap_type": "indirect", "valence_top_at": "near k = (0.33, 0.33, 0)", "conduction_bottom_at": "near k = (0.17, 0, 0)", "least_direct_gap_eV": 0.82, "least_direct_gap_at": "near k = (0.21, 0, 0)", "band_gap_with_spin_orbit_eV": 0.52, "least_direct_gap_with_spin_orbit_eV": 0.79}, "structure": {"cell": {"a": 6.43, "c": 17.091}, "sites": [["Sr", "4a", 0.1727, 0.1727, 0], ["Sr", "8b", 0.0903, 0.3449, 0.3879], ["Sn", "8b", 0.0915, 0.179, 0.7995]], "relaxed_in": "r²SCAN", "starting_structure": "a guess, made by putting other elements into another crystal's structure, and relaxing or resizing it with learned potentials"}, "ground_state": {"method": "r²SCAN", "program": "dft", "energy_above_hull_meV_per_atom": 28, "band_gap_eV": 0.51, "band_gap_with_spin_orbit_eV": 0.46, "magnetic_order": "none"}, "run_times": {"this_property": ["HSE06 single point with band energies, 2 runs (20 atoms, 36 k-points): 59 s (bands at 1 k-point) and 64 s (bands at 5 k-points) on 32 vCPUs (Intel Xeon).", "HSE06 single point with band energies (20 atoms, 9 k-points, bands at 2 k-points): 22 s on 16 vCPUs (AMD EPYC).", "HSE06+SOC single point with band energies (20 atoms, 9 k-points, bands at 2 k-points): 3.3 min on 32 vCPUs (Intel Xeon).", "Together these used 3.0 vCPU-hours."]}}